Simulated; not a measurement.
{"series": "C in silicides, at vacancies", "what_changes": "the host", "about": "These values are gathered from the members' own records, and the series may have further members that aren't given here. A pair of members is compared in the methods that have both. The methods disagree on it if two put it in opposite orders, each by more than any stated margin, and it's otherwise too close to tell if one is within that margin. Signs are counted likewise. A percentage is null where the mean size is within the margin. Agreement between methods doesn't show that they're right.", "quantities": [{"quantity": "the static solution energy from the guest's element, with the removed atom going to its own pure element, in eV", "methods_and_checks": ["The guest's element is taken as diamond, which is not its standard state. Calculated in VASP, in an ideal crystal, at r²SCAN's structures, which began from learned potentials' searches. The other methods are single points. We found no sound measurement for this sort of guest and host, so these values are unchecked."], "members": [{"member": "C49 TiSi₂ (Si site)", "note": "Si has 2 kinds of site, and its lowest vacancy found is on the Wyckoff site 4c with or without the guest.", "r²SCAN": 1.99, "r²SCAN+rVV10": 2.02, "PBEsol": 2.24, "RPBE": 1.98}, {"member": "C49 TiSi₂ (Ti site)", "r²SCAN": 4.74, "r²SCAN+rVV10": 4.84, "PBEsol": 4.8, "RPBE": 4.36}, {"member": "TiSi (Si site)", "r²SCAN": 2.04, "r²SCAN+rVV10": 2.05, "PBEsol": 2.11, "RPBE": 1.99}, {"member": "TiSi (Ti site)", "r²SCAN": 4.42, "r²SCAN+rVV10": 4.52, "PBEsol": 4.38, "RPBE": 4.11}, {"member": "TiSi₂ (Si site)", "r²SCAN": 2.94, "r²SCAN+rVV10": 3.05, "PBEsol": 3.41, "RPBE": 2.98}, {"member": "TiSi₂ (Ti site)", "r²SCAN": 5.53, "r²SCAN+rVV10": 5.63, "PBEsol": 5.58, "RPBE": 5.25}, {"member": "Ti₅Si₃ (Si site)", "r²SCAN": 1.79, "r²SCAN+rVV10": 1.86, "PBEsol": 1.94, "RPBE": 1.7}, {"member": "Ti₅Si₃ (Ti site)", "note": "Ti has 2 kinds of site, and its lowest vacancy found is on the Wyckoff site 4d alone, and on the site 6g with the guest, so the binding energy includes that move. The guest is hardly bound, or repelled, at the places tried near that vacancy, and one further off may bind it more.", "r²SCAN": 2.35, "r²SCAN+rVV10": 2.44, "PBEsol": 2.52, "RPBE": 2.24}, {"member": "VSi₂ (Si site)", "r²SCAN": 3.22, "PBEsol": 3.33, "RPBE": 3.12}, {"member": "VSi₂ (V site)", "r²SCAN": 5.12, "r²SCAN+rVV10": 5.21, "PBEsol": 5.2, "RPBE": 4.91}, {"member": "CoSi (Co site)", "note": "Its own record lists a doubt.", "r²SCAN": 4.97, "r²SCAN+rVV10": 5.01, "PBEsol": 5.05, "RPBE": 4.77}, {"member": "CoSi (Si site)", "note": "Its own record lists a doubt.", "r²SCAN": 4.06, "r²SCAN+rVV10": 4.11, "PBEsol": 4.09, "RPBE": 3.79}, {"member": "CoSi₂ (Co site)", "note": "In the lowest interstitial at least one of the host's atoms has left its own site, which may take a high barrier. The values assume that such an atom stays near, though it may go off altogether and leave the guest with a vacancy. By the quicker settings, the guest in the undisturbed crystal lies about 0.9 eV higher, and would have a higher solution energy, a stronger binding to vacancies and perhaps a lower barrier, by up to that much. Its own record lists a doubt.", "r²SCAN": 3.02, "r²SCAN+rVV10": 2.99, "PBEsol": 3.22, "RPBE": 3.1}, {"member": "CoSi₂ (Si site)", "note": "In the lowest interstitial at least one of the host's atoms has left its own site, which may take a high barrier. The values assume that such an atom stays near, though it may go off altogether and leave the guest with a vacancy. By the quicker settings, the guest in the undisturbed crystal lies about 0.9 eV higher, and would have a higher solution energy, a stronger binding to vacancies and perhaps a lower barrier, by up to that much. Its own record lists a doubt.", "r²SCAN": 3.23, "PBEsol": 3.3, "RPBE": 3.0}, {"member": "NiSi (Ni site)", "r²SCAN": 3.35, "r²SCAN+rVV10": 3.39, "PBEsol": 3.53, "RPBE": 3.23}, {"member": "NiSi (Si site)", "r²SCAN": 3.34, "r²SCAN+rVV10": 3.37, "PBEsol": 3.52, "RPBE": 3.26}, {"member": "NiSi₂ (Ni site)", "r²SCAN": 4.39, "r²SCAN+rVV10": 4.4, "PBEsol": 4.29, "RPBE": 3.97}, {"member": "NiSi₂ (Si site)", "note": "That vacancy isn't a plain one: with the guest a host atom takes another element's site.", "r²SCAN": 3.02, "r²SCAN+rVV10": 3.04, "PBEsol": 3.24, "RPBE": 2.97}, {"member": "Ni₂Si (Ni site)", "note": "Ni has 2 kinds of site, and its lowest vacancy found is on the Wyckoff site 4c with or without the guest.", "r²SCAN": 3.62, "r²SCAN+rVV10": 3.66, "PBEsol": 3.65, "RPBE": 3.49}, {"member": "Ni₂Si (Si site)", "r²SCAN": 3.46, "r²SCAN+rVV10": 3.52, "PBEsol": 3.66, "RPBE": 3.33}, {"member": "Ni₃Si (Ni site)", "note": "Its own record lists a doubt.", "r²SCAN": 2.6, "r²SCAN+rVV10": 2.7, "PBEsol": 2.62, "RPBE": 2.4}, {"member": "Ni₃Si (Si site)", "note": "Its own record lists a doubt.", "r²SCAN": 4.39, "r²SCAN+rVV10": 4.51, "PBEsol": 4.65, "RPBE": 4.12}, {"member": "ZrSi₂ (Si site)", "note": "Si has 2 kinds of site, and its lowest vacancy found is on the Wyckoff site 4c with or without the guest.", "r²SCAN": 1.97, "r²SCAN+rVV10": 2.01, "PBEsol": 2.31, "RPBE": 2.02}, {"member": "ZrSi₂ (Zr site)", "r²SCAN": 5.11, "r²SCAN+rVV10": 5.21, "PBEsol": 5.37, "RPBE": 4.83}, {"member": "NbSi₂ (Nb site)", "r²SCAN": 5.69, "r²SCAN+rVV10": 5.8, "PBEsol": 5.76, "RPBE": 5.44}, {"member": "NbSi₂ (Si site)", "r²SCAN": 3.34, "r²SCAN+rVV10": 3.46, "PBEsol": 3.83, "RPBE": 3.39}, {"member": "Mo₃Si (Mo site)", "r²SCAN": 3.59, "r²SCAN+rVV10": 3.62, "PBEsol": 3.5, "RPBE": 3.31}, {"member": "Mo₃Si (Si site)", "r²SCAN": 4.7, "r²SCAN+rVV10": 4.76, "PBEsol": 4.71, "RPBE": 4.42}, {"member": "CsCl-type RuSi (Ru site)", "r²SCAN": 4.49, "r²SCAN+rVV10": 4.62, "PBEsol": 4.59, "RPBE": 4.24}, {"member": "CsCl-type RuSi (Si site)", "r²SCAN": 2.91, "r²SCAN+rVV10": 3.06, "PBEsol": 3.36, "RPBE": 2.84}, {"member": "RhSi (Rh site)", "note": "That vacancy isn't a plain one: with the guest a host atom leaves its site.", "r²SCAN": 4.43, "r²SCAN+rVV10": 4.49, "PBEsol": 4.43, "RPBE": 4.15}, {"member": "RhSi (Si site)", "r²SCAN": 4.21, "r²SCAN+rVV10": 4.25, "PBEsol": 4.29, "RPBE": 4.01}, {"member": "Pd₂Si (Pd site)", "note": "Pd has 2 kinds of site, and its lowest vacancy found is on the Wyckoff site 3g with or without the guest.", "r²SCAN": 3.83, "r²SCAN+rVV10": 3.99, "PBEsol": 4.15, "RPBE": 3.62}, {"member": "Pd₂Si (Si site)", "note": "Si has 2 kinds of site, and its lowest vacancy found is on the Wyckoff site 2c with or without the guest.", "r²SCAN": 4.23, "r²SCAN+rVV10": 4.3, "PBEsol": 4.54, "RPBE": 4.13}, {"member": "TaSi₂ (Si site)", "r²SCAN": 3.41, "r²SCAN+rVV10": 3.45, "PBEsol": 3.52, "RPBE": 3.27}, {"member": "TaSi₂ (Ta site)", "r²SCAN": 5.8, "r²SCAN+rVV10": 5.88, "PBEsol": 5.72, "RPBE": 5.34}, {"member": "WSi₂ (Si site)", "note": "Its own record lists a doubt.", "r²SCAN": 3.76, "r²SCAN+rVV10": 3.81, "PBEsol": 3.8, "RPBE": 3.53}, {"member": "WSi₂ (W site)", "note": "Its own record lists a doubt.", "r²SCAN": 6.01, "r²SCAN+rVV10": 6.09, "PBEsol": 5.92, "RPBE": 5.54}, {"member": "IrSi (Ir site)", "r²SCAN": 3.86, "r²SCAN+rVV10": 3.93, "PBEsol": 3.86, "RPBE": 3.58}, {"member": "IrSi (Si site)", "r²SCAN": 4.18, "r²SCAN+rVV10": 4.23, "PBEsol": 4.18, "RPBE": 3.89}]}, {"quantity": "the static binding energy of an interstitial guest to the vacancy, positive where they attract, in eV", "methods_and_checks": ["Calculated in VASP, in an ideal crystal, at r²SCAN's structures, which began from learned potentials' searches. The other methods are single points. We found no sound measurement for this sort of guest and host, so these values are unchecked."], "members": [{"member": "C49 TiSi₂ (Si site)", "note": "Si has 2 kinds of site, and its lowest vacancy found is on the Wyckoff site 4c with or without the guest.", "r²SCAN": 1.14, "r²SCAN+rVV10": 1.25, "PBEsol": 1.35, "RPBE": 1.0}, {"member": "C49 TiSi₂ (Ti site)", "r²SCAN": 0.62, "r²SCAN+rVV10": 0.62, "PBEsol": 0.58, "RPBE": 0.53}, {"member": "TiSi (Si site)", "r²SCAN": 2.46, "r²SCAN+rVV10": 2.55, "PBEsol": 2.45, "RPBE": 2.13}, {"member": "TiSi (Ti site)", "r²SCAN": 0.65, "r²SCAN+rVV10": 0.65, "PBEsol": 0.61, "RPBE": 0.56}, {"member": "TiSi₂ (Si site)", "r²SCAN": 1.49, "r²SCAN+rVV10": 1.52, "PBEsol": 1.43, "RPBE": 1.36}, {"member": "TiSi₂ (Ti site)", "r²SCAN": 0.62, "r²SCAN+rVV10": 0.61, "PBEsol": 0.48, "RPBE": 0.55}, {"member": "Ti₅Si₃ (Si site)", "r²SCAN": 0.28, "r²SCAN+rVV10": 0.27, "PBEsol": 0.23, "RPBE": 0.24}, {"member": "Ti₅Si₃ (Ti site)", "note": "Ti has 2 kinds of site, and its lowest vacancy found is on the Wyckoff site 4d alone, and on the site 6g with the guest, so the binding energy includes that move. The guest is hardly bound, or repelled, at the places tried near that vacancy, and one further off may bind it more.", "r²SCAN": -1.48, "r²SCAN+rVV10": -1.55, "PBEsol": -1.53, "RPBE": -1.39}, {"member": "VSi₂ (Si site)", "r²SCAN": 1.74, "r²SCAN+rVV10": 1.84, "PBEsol": 1.94, "RPBE": 1.7}, {"member": "VSi₂ (V site)", "r²SCAN": 0.91, "r²SCAN+rVV10": 0.9, "PBEsol": 0.76, "RPBE": 0.82}, {"member": "CoSi (Co site)", "note": "Its own record lists a doubt.", "r²SCAN+rVV10": 0.77, "PBEsol": 0.77, "RPBE": 0.61}, {"member": "CoSi (Si site)", "note": "Its own record lists a doubt.", "PBEsol": 3.24, "RPBE": 2.72}, {"member": "CoSi₂ (Co site)", "note": "In the lowest interstitial at least one of the host's atoms has left its own site, which may take a high barrier. The values assume that such an atom stays near, though it may go off altogether and leave the guest with a vacancy. By the quicker settings, the guest in the undisturbed crystal lies about 0.9 eV higher, and would have a higher solution energy, a stronger binding to vacancies and perhaps a lower barrier, by up to that much. Its own record lists a doubt.", "r²SCAN": 1.41, "r²SCAN+rVV10": 1.37, "PBEsol": 1.3, "RPBE": 1.31}, {"member": "CoSi₂ (Si site)", "note": "In the lowest interstitial at least one of the host's atoms has left its own site, which may take a high barrier. The values assume that such an atom stays near, though it may go off altogether and leave the guest with a vacancy. By the quicker settings, the guest in the undisturbed crystal lies about 0.9 eV higher, and would have a higher solution energy, a stronger binding to vacancies and perhaps a lower barrier, by up to that much. Its own record lists a doubt.", "r²SCAN": 1.44, "r²SCAN+rVV10": 1.45, "PBEsol": 1.51, "RPBE": 1.33}, {"member": "NiSi (Ni site)", "r²SCAN": 1.88, "r²SCAN+rVV10": 1.9, "PBEsol": 1.71, "RPBE": 1.68}, {"member": "NiSi (Si site)", "r²SCAN": 1.49, "r²SCAN+rVV10": 1.62, "PBEsol": 1.75, "RPBE": 1.27}, {"member": "NiSi₂ (Ni site)", "r²SCAN": 1.58, "r²SCAN+rVV10": 1.6, "PBEsol": 1.5, "RPBE": 1.42}, {"member": "NiSi₂ (Si site)", "note": "That vacancy isn't a plain one: with the guest a host atom takes another element's site.", "r²SCAN+rVV10": 0.78, "PBEsol": 0.96, "RPBE": 0.89}, {"member": "Ni₂Si (Ni site)", "note": "Ni has 2 kinds of site, and its lowest vacancy found is on the Wyckoff site 4c with or without the guest.", "r²SCAN": 0.36, "r²SCAN+rVV10": 0.41, "PBEsol": 0.44, "RPBE": 0.28}, {"member": "Ni₂Si (Si site)", "r²SCAN": 1.41, "r²SCAN+rVV10": 1.51, "PBEsol": 1.52, "RPBE": 1.11}, {"member": "Ni₃Si (Ni site)", "note": "Its own record lists a doubt.", "r²SCAN": 0.53, "r²SCAN+rVV10": 0.55, "PBEsol": 0.47, "RPBE": 0.42}, {"member": "Ni₃Si (Si site)", "note": "Its own record lists a doubt.", "r²SCAN": 0.86, "r²SCAN+rVV10": 0.95, "PBEsol": 0.82, "RPBE": 0.62}, {"member": "ZrSi₂ (Si site)", "note": "Si has 2 kinds of site, and its lowest vacancy found is on the Wyckoff site 4c with or without the guest.", "r²SCAN": 1.54, "r²SCAN+rVV10": 1.65, "PBEsol": 1.78, "RPBE": 1.45}, {"member": "ZrSi₂ (Zr site)", "r²SCAN": 1.21, "r²SCAN+rVV10": 1.24, "PBEsol": 1.11, "RPBE": 1.1}, {"member": "NbSi₂ (Nb site)", "r²SCAN": 1.06, "r²SCAN+rVV10": 1.05, "PBEsol": 0.88, "RPBE": 0.93}, {"member": "NbSi₂ (Si site)", "r²SCAN": 1.86, "r²SCAN+rVV10": 1.87, "PBEsol": 1.73, "RPBE": 1.69}, {"member": "Mo₃Si (Mo site)", "r²SCAN": 2.25, "r²SCAN+rVV10": 2.37, "PBEsol": 2.44, "RPBE": 2.11}, {"member": "Mo₃Si (Si site)", "r²SCAN": 2.62, "r²SCAN+rVV10": 2.74, "PBEsol": 2.78, "RPBE": 2.43}, {"member": "CsCl-type RuSi (Ru site)", "r²SCAN": 1.02, "r²SCAN+rVV10": 1.02, "PBEsol": 0.9, "RPBE": 0.91}, {"member": "CsCl-type RuSi (Si site)", "r²SCAN": 0.84, "r²SCAN+rVV10": 0.91, "PBEsol": 0.98, "RPBE": 0.87}, {"member": "RhSi (Rh site)", "note": "That vacancy isn't a plain one: with the guest a host atom leaves its site.", "r²SCAN": 1.75, "r²SCAN+rVV10": 1.8, "PBEsol": 1.77, "RPBE": 1.67}, {"member": "RhSi (Si site)", "r²SCAN": 2.06, "r²SCAN+rVV10": 2.23, "PBEsol": 2.32, "RPBE": 1.85}, {"member": "Pd₂Si (Pd site)", "note": "Pd has 2 kinds of site, and its lowest vacancy found is on the Wyckoff site 3g with or without the guest.", "r²SCAN": 0.24, "r²SCAN+rVV10": 0.24, "PBEsol": 0.16, "RPBE": 0.23}, {"member": "Pd₂Si (Si site)", "note": "Si has 2 kinds of site, and its lowest vacancy found is on the Wyckoff site 2c with or without the guest.", "r²SCAN": 0.59, "r²SCAN+rVV10": 0.74, "PBEsol": 1.02, "RPBE": 0.37}, {"member": "TaSi₂ (Si site)", "r²SCAN": 1.99, "r²SCAN+rVV10": 2.13, "PBEsol": 2.24, "RPBE": 1.82}, {"member": "TaSi₂ (Ta site)", "r²SCAN": 1.03, "r²SCAN+rVV10": 1.08, "PBEsol": 1.02, "RPBE": 0.93}, {"member": "WSi₂ (Si site)", "note": "Its own record lists a doubt.", "r²SCAN": 2.92, "r²SCAN+rVV10": 3.04, "PBEsol": 2.9, "RPBE": 2.53}, {"member": "WSi₂ (W site)", "note": "Its own record lists a doubt.", "r²SCAN": 1.97, "r²SCAN+rVV10": 2.01, "PBEsol": 1.69, "RPBE": 1.63}, {"member": "IrSi (Ir site)", "r²SCAN": 0.52, "r²SCAN+rVV10": 0.56, "PBEsol": 0.54, "RPBE": 0.46}, {"member": "IrSi (Si site)", "r²SCAN": 1.86, "r²SCAN+rVV10": 1.98, "PBEsol": 2.04, "RPBE": 1.68}]}]}